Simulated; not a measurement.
{"formula": "Ag4HgSi2S7", "space_group": "Cc", "property": "infrared spectrum", "method": {"name": "r²SCAN, from the harmonic vibrations at Γ and the Born charges", "program": "dft", "known_error": "In our tests of r²SCAN on 200 measured infrared and Raman lines of 41 crystals, half of the frequencies were within 1.6% and nine in ten within 7%, soft ones worst, but no intensity was compared with a measurement."}, "notes": ["By symmetry, the optical modes are 40A′ + 41A″, seen in both Raman and infrared spectra.", "Only a few kinds of bond are examined in naming a mode's motion, so it may also stretch others.", "The lines are at their harmonic, transverse frequencies. Stability away from Γ wasn't calculated. Intensities are areas, averaged over directions and for a mole of the formula as it's written. A relative one has the largest as 100. Brackets give the direction of the field that is absorbed. Only the main shares of the kinetic energy are given.", "The values leave out spin–orbit coupling.", "The remaining notes are on the crystal's structure and ground state.", "r²SCAN puts Cu's and Ag's filled d levels too high, so such a compound's gap is typically 0.6 to 1.1 eV too narrow, and can close."], "values": {"infrared_active_lines": 81, "strongest_line_cm-1": 423, "its_intensity_km_per_mol": 886, "total_intensity_km_per_mol": 4767, "highest_polar_longitudinal_frequency_cm-1": 576, "lines": [{"frequency_cm-1": 23, "symmetry": "A′ (⊥ b)", "relative_intensity": 0, "raman_active": true, "kinetic_energy": "Hg 45%, Ag 43%"}, {"frequency_cm-1": 23, "symmetry": "A″ (∥ b)", "relative_intensity": 1, "raman_active": true, "kinetic_energy": "Ag 52%, Hg 35%"}, {"frequency_cm-1": 29, "symmetry": "A″ (∥ b)", "relative_intensity": 0, "raman_active": true, "kinetic_energy": "Hg 62%, Ag 29%"}, {"frequency_cm-1": 29, "symmetry": "A′ (⊥ b)", "relative_intensity": 1, "raman_active": true, "kinetic_energy": "Hg 65%, Ag 26%"}, {"frequency_cm-1": 31, "symmetry": "A″ (∥ b)", "relative_intensity": 0, "raman_active": true, "kinetic_energy": "Ag 59%, Hg 34%"}, {"frequency_cm-1": 32, "symmetry": "A′ (⊥ b)", "relative_intensity": 0, "raman_active": true, "kinetic_energy": "Ag 77%"}, {"frequency_cm-1": 33, "symmetry": "A′ (⊥ b)", "relative_intensity": 0, "raman_active": true, "kinetic_energy": "Ag 85%"}, {"frequency_cm-1": 33, "symmetry": "A″ (∥ b)", "relative_intensity": 0, "raman_active": true, "kinetic_energy": "Ag 79%"}, {"frequency_cm-1": 37, "symmetry": "A″ (∥ b)", "relative_intensity": 0, "raman_active": true, "kinetic_energy": "Ag 68%, Hg 18%"}, {"frequency_cm-1": 40, "symmetry": "A′ (⊥ b)", "relative_intensity": 1, "raman_active": true, "kinetic_energy": "Ag 63%, Hg 25%"}, {"frequency_cm-1": 41, "symmetry": "A″ (∥ b)", "relative_intensity": 0, "raman_active": true, "kinetic_energy": "Ag 75%, Hg 16%"}, {"frequency_cm-1": 41, "symmetry": "A′ (⊥ b)", "relative_intensity": 0, "raman_active": true, "kinetic_energy": "Ag 78%"}, {"frequency_cm-1": 43, "symmetry": "A″ (∥ b)", "relative_intensity": 0, "raman_active": true, "kinetic_energy": "Ag 78%"}, {"frequency_cm-1": 47, "symmetry": "A′ (⊥ b)", "relative_intensity": 0, "raman_active": true, "kinetic_energy": "Ag 88%"}, {"frequency_cm-1": 48, "symmetry": "A″ (∥ b)", "relative_intensity": 0, "raman_active": true, "kinetic_energy": "Ag 88%"}, {"frequency_cm-1": 52, "symmetry": "A′ (⊥ b)", "relative_intensity": 0, "raman_active": true, "kinetic_energy": "Ag 85%"}, {"frequency_cm-1": 54, "symmetry": "A″ (∥ b)", "relative_intensity": 0, "raman_active": true, "kinetic_energy": "Ag 80%"}, {"frequency_cm-1": 59, "symmetry": "A′ (⊥ b)", "relative_intensity": 0, "raman_active": true, "kinetic_energy": "Ag 83%"}, {"frequency_cm-1": 61, "symmetry": "A″ (∥ b)", "relative_intensity": 0, "raman_active": true, "kinetic_energy": "Ag 54%, Hg 34%"}, {"frequency_cm-1": 61, "symmetry": "A′ (⊥ b)", "relative_intensity": 0, "raman_active": true, "kinetic_energy": "Ag 66%, Hg 26%"}, {"frequency_cm-1": 63, "symmetry": "A″ (∥ b)", "relative_intensity": 0, "raman_active": true, "kinetic_energy": "Ag 88%"}, {"frequency_cm-1": 66, "symmetry": "A′ (⊥ b)", "relative_intensity": 0, "raman_active": true, "kinetic_energy": "Ag 78%"}, {"frequency_cm-1": 69, "symmetry": "A″ (∥ b)", "relative_intensity": 0, "raman_active": true, "kinetic_energy": "Ag 84%"}, {"frequency_cm-1": 73, "symmetry": "A′ (⊥ b)", "relative_intensity": 0, "raman_active": true, "kinetic_energy": "Ag 80%"}, {"frequency_cm-1": 76, "symmetry": "A″ (∥ b)", "relative_intensity": 0, "raman_active": true, "kinetic_energy": "Ag 80%"}, {"frequency_cm-1": 77, "symmetry": "A′ (⊥ b)", "relative_intensity": 0, "raman_active": true, "kinetic_energy": "Ag 84%"}, {"frequency_cm-1": 87, "symmetry": "A″ (∥ b)", "relative_intensity": 0, "raman_active": true, "kinetic_energy": "Ag 89%"}, {"frequency_cm-1": 111, "symmetry": "A″ (∥ b)", "relative_intensity": 24, "raman_active": true, "kinetic_energy": "S 51%, Ag 30%", "motion": "shifts Si₂S₇ groups"}, {"frequency_cm-1": 120, "symmetry": "A′ (⊥ b)", "relative_intensity": 15, "raman_active": true, "kinetic_energy": "S 47%, Ag 31%, Si 18%", "motion": "stretches Ag–S"}, {"frequency_cm-1": 133, "symmetry": "A′ (⊥ b)", "relative_intensity": 14, "raman_active": true, "kinetic_energy": "S 57%, Ag 22%, Si 17%", "motion": "shifts Si₂S₇ groups"}, {"frequency_cm-1": 141, "symmetry": "A′ (⊥ b)", "relative_intensity": 1, "raman_active": true, "kinetic_energy": "S 54%, Ag 24%, Si 20%", "motion": "shifts Si₂S₇ groups"}, {"frequency_cm-1": 143, "symmetry": "A″ (∥ b)", "relative_intensity": 0, "raman_active": true, "kinetic_energy": "S 64%, Si 28%"}, {"frequency_cm-1": 147, "symmetry": "A″ (∥ b)", "relative_intensity": 0, "raman_active": true, "kinetic_energy": "S 57%, Si 24%, Ag 17%"}, {"frequency_cm-1": 157, "symmetry": "A′ (⊥ b)", "relative_intensity": 0, "raman_active": true, "kinetic_energy": "S 63%, Si 24%"}, {"frequency_cm-1": 160, "symmetry": "A″ (∥ b)", "relative_intensity": 0, "raman_active": true, "kinetic_energy": "S 66%, Si 25%", "motion": "stretches Ag–S"}, {"frequency_cm-1": 162, "symmetry": "A″ (∥ b)", "relative_intensity": 0, "raman_active": true, "kinetic_energy": "S 59%, Si 24%, Ag 16%", "motion": "stretches Ag–S"}, {"frequency_cm-1": 163, "symmetry": "A′ (⊥ b)", "relative_intensity": 0, "raman_active": true, "kinetic_energy": "S 65%, Si 22%", "motion": "turns Si₂S₇ groups"}, {"frequency_cm-1": 178, "symmetry": "A′ (⊥ b)", "relative_intensity": 1, "raman_active": true, "kinetic_energy": "S 83%", "motion": "bends Si₂S₇ groups"}, {"frequency_cm-1": 179, "symmetry": "A″ (∥ b)", "relative_intensity": 0, "raman_active": true, "kinetic_energy": "S 84%", "motion": "bends Si₂S₇ groups"}, {"frequency_cm-1": 192, "symmetry": "A′ (⊥ b)", "relative_intensity": 0, "raman_active": true, "kinetic_energy": "S 86%", "motion": "bends Si₂S₇ groups"}, {"frequency_cm-1": 195, "symmetry": "A″ (∥ b)", "relative_intensity": 0, "raman_active": true, "kinetic_energy": "S 92%", "motion": "bends Si₂S₇ groups"}, {"frequency_cm-1": 196, "symmetry": "A″ (∥ b)", "relative_intensity": 0, "raman_active": true, "kinetic_energy": "S 83%", "motion": "bends Si₂S₇ groups"}, {"frequency_cm-1": 198, "symmetry": "A′ (⊥ b)", "relative_intensity": 0, "raman_active": true, "kinetic_energy": "S 87%", "motion": "bends Si₂S₇ groups"}, {"frequency_cm-1": 208, "symmetry": "A′ (⊥ b)", "relative_intensity": 0, "raman_active": true, "kinetic_energy": "S 82%", "motion": "bends Si₂S₇ groups"}, {"frequency_cm-1": 209, "symmetry": "A″ (∥ b)", "relative_intensity": 0, "raman_active": true, "kinetic_energy": "S 85%", "motion": "bends Si₂S₇ groups"}, {"frequency_cm-1": 228, "symmetry": "A″ (∥ b)", "relative_intensity": 0, "raman_active": true, "kinetic_energy": "S 83%", "motion": "bends Si₂S₇ groups"}, {"frequency_cm-1": 229, "symmetry": "A′ (⊥ b)", "relative_intensity": 0, "raman_active": true, "kinetic_energy": "S 86%", "motion": "bends Si₂S₇ groups"}, {"frequency_cm-1": 235, "symmetry": "A″ (∥ b)", "relative_intensity": 1, "raman_active": true, "kinetic_energy": "S 86%", "motion": "bends Si₂S₇ groups"}, {"frequency_cm-1": 236, "symmetry": "A″ (∥ b)", "relative_intensity": 0, "raman_active": true, "kinetic_energy": "S 83%", "motion": "bends Si₂S₇ groups"}, {"frequency_cm-1": 237, "symmetry": "A′ (⊥ b)", "relative_intensity": 0, "raman_active": true, "kinetic_energy": "S 88%", "motion": "bends Si₂S₇ groups"}, {"frequency_cm-1": 243, "symmetry": "A′ (⊥ b)", "relative_intensity": 1, "raman_active": true, "kinetic_energy": "S 89%", "motion": "bends Si₂S₇ groups"}, {"frequency_cm-1": 245, "symmetry": "A″ (∥ b)", "relative_intensity": 0, "raman_active": true, "kinetic_energy": "S 86%", "motion": "bends Si₂S₇ groups"}, {"frequency_cm-1": 247, "symmetry": "A′ (⊥ b)", "relative_intensity": 5, "raman_active": true, "kinetic_energy": "S 86%", "motion": "bends Si₂S₇ groups"}, {"frequency_cm-1": 251, "symmetry": "A″ (∥ b)", "relative_intensity": 8, "raman_active": true, "kinetic_energy": "S 89%", "motion": "bends Si₂S₇ groups"}, {"frequency_cm-1": 252, "symmetry": "A′ (⊥ b)", "relative_intensity": 0, "raman_active": true, "kinetic_energy": "S 90%", "motion": "bends Si₂S₇ groups"}, {"frequency_cm-1": 260, "symmetry": "A′ (⊥ b)", "relative_intensity": 20, "raman_active": true, "kinetic_energy": "S 84%", "motion": "bends Si₂S₇ groups"}, {"frequency_cm-1": 261, "symmetry": "A″ (∥ b)", "relative_intensity": 0, "raman_active": true, "kinetic_energy": "S 91%", "motion": "bends Si₂S₇ groups"}, {"frequency_cm-1": 270, "symmetry": "A″ (∥ b)", "relative_intensity": 0, "raman_active": true, "kinetic_energy": "S 88%", "motion": "bends Si₂S₇ groups"}, {"frequency_cm-1": 271, "symmetry": "A′ (⊥ b)", "relative_intensity": 9, "raman_active": true, "kinetic_energy": "S 89%", "motion": "bends Si₂S₇ groups"}, {"frequency_cm-1": 276, "symmetry": "A′ (⊥ b)", "relative_intensity": 1, "raman_active": true, "kinetic_energy": "S 92%", "motion": "bends Si₂S₇ groups"}, {"frequency_cm-1": 277, "symmetry": "A″ (∥ b)", "relative_intensity": 3, "raman_active": true, "kinetic_energy": "S 93%", "motion": "bends Si₂S₇ groups"}, {"frequency_cm-1": 282, "symmetry": "A′ (⊥ b)", "relative_intensity": 3, "raman_active": true, "kinetic_energy": "S 87%", "motion": "bends Si₂S₇ groups"}, {"frequency_cm-1": 286, "symmetry": "A″ (∥ b)", "relative_intensity": 0, "raman_active": true, "kinetic_energy": "S 86%", "motion": "bends Si₂S₇ groups"}, {"frequency_cm-1": 293, "symmetry": "A′ (⊥ b)", "relative_intensity": 4, "raman_active": true, "kinetic_energy": "S 88%", "motion": "bends Si₂S₇ groups"}, {"frequency_cm-1": 296, "symmetry": "A″ (∥ b)", "relative_intensity": 0, "raman_active": true, "kinetic_energy": "S 92%", "motion": "bends Si₂S₇ groups"}, {"frequency_cm-1": 357, "symmetry": "A″ (∥ b)", "relative_intensity": 0, "raman_active": true, "kinetic_energy": "S 87%", "motion": "stretches Si–S symmetrically"}, {"frequency_cm-1": 360, "symmetry": "A′ (⊥ b)", "relative_intensity": 9, "raman_active": true, "kinetic_energy": "S 85%, Si 15%", "motion": "stretches Si–S"}, {"frequency_cm-1": 387, "symmetry": "A′ (⊥ b)", "relative_intensity": 3, "raman_active": true, "kinetic_energy": "S 96%", "motion": "stretches Si–S"}, {"frequency_cm-1": 387, "symmetry": "A″ (∥ b)", "relative_intensity": 0, "raman_active": true, "kinetic_energy": "S 98%", "motion": "stretches Si–S"}, {"frequency_cm-1": 416, "symmetry": "A″ (∥ b)", "relative_intensity": 4, "raman_active": true, "kinetic_energy": "S 55%, Si 45%", "motion": "stretches Si–S"}, {"frequency_cm-1": 423, "symmetry": "A′ (⊥ b)", "relative_intensity": 100, "raman_active": true, "kinetic_energy": "S 57%, Si 43%", "motion": "stretches Si–S"}, {"frequency_cm-1": 457, "symmetry": "A″ (∥ b)", "relative_intensity": 14, "raman_active": true, "kinetic_energy": "Si 58%, S 41%", "motion": "stretches Si–S"}, {"frequency_cm-1": 457, "symmetry": "A′ (⊥ b)", "relative_intensity": 1, "raman_active": true, "kinetic_energy": "Si 56%, S 44%", "motion": "stretches Si–S"}, {"frequency_cm-1": 495, "symmetry": "A′ (⊥ b)", "relative_intensity": 28, "raman_active": true, "kinetic_energy": "Si 63%, S 37%", "motion": "stretches Si–S antisymmetrically"}, {"frequency_cm-1": 500, "symmetry": "A″ (∥ b)", "relative_intensity": 52, "raman_active": true, "kinetic_energy": "Si 64%, S 36%", "motion": "stretches Si–S antisymmetrically"}, {"frequency_cm-1": 517, "symmetry": "A′ (⊥ b)", "relative_intensity": 59, "raman_active": true, "kinetic_energy": "Si 64%, S 36%", "motion": "stretches Si–S antisymmetrically"}, {"frequency_cm-1": 520, "symmetry": "A′ (⊥ b)", "relative_intensity": 42, "raman_active": true, "kinetic_energy": "Si 60%, S 40%", "motion": "stretches Si–S antisymmetrically"}, {"frequency_cm-1": 531, "symmetry": "A″ (∥ b)", "relative_intensity": 40, "raman_active": true, "kinetic_energy": "Si 61%, S 39%", "motion": "stretches Si–S antisymmetrically"}, {"frequency_cm-1": 540, "symmetry": "A″ (∥ b)", "relative_intensity": 0, "raman_active": true, "kinetic_energy": "Si 63%, S 36%", "motion": "stretches Si–S antisymmetrically"}, {"frequency_cm-1": 558, "symmetry": "A′ (⊥ b)", "relative_intensity": 32, "raman_active": true, "kinetic_energy": "Si 63%, S 37%", "motion": "stretches Si–S antisymmetrically"}, {"frequency_cm-1": 567, "symmetry": "A″ (∥ b)", "relative_intensity": 26, "raman_active": true, "kinetic_energy": "Si 64%, S 36%", "motion": "stretches Si–S antisymmetrically"}]}, "structure": {"cell": {"a": 17.298, "b": 6.697, "c": 10.551, "beta": 92.41}, "sites": [["Ag", "4a", 0, 0.0954, 0], ["Ag", "4a", 0.0646, 0.2739, 0.3649], ["Ag", "4a", 0.2174, 0.3046, 0.0668], ["Ag", "4a", 0.2758, 0.1708, 0.4532], ["Hg", "4a", 0.4316, 0.1592, 0.1908], ["Si", "4a", 0.1395, 0.1824, 0.7101], ["Si", "4a", 0.3482, 0.3282, 0.7813], ["S", "4a", 0.0545, 0.3259, 0.8217], ["S", "4a", 0.1091, 0.1144, 0.1686], ["S", "4a", 0.1616, 0.3414, 0.5456], ["S", "4a", 0.2436, 0.1739, 0.8443], ["S", "4a", 0.316, 0.3674, 0.2509], ["S", "4a", 0.3888, 0.1913, 0.6142], ["S", "4a", 0.4277, 0.2799, 0.9348]], "relaxed_in": "r²SCAN", "starting_structure": "a guess, made by putting other elements into another crystal's structure, and relaxing or resizing it with learned potentials"}, "ground_state": {"method": "r²SCAN", "program": "dft", "energy_above_hull_meV_per_atom": 3, "magnetic_order": "none"}, "notes_on_the_results": {"notes": ["The Born charges, as means over directions and each element's atoms, are 1.08 for Ag, 2.54 for Hg, 3.02 for Si and −1.84 for S. A line's dipole needn't follow from the mean Born charges, since their principal values run from −3.44 to −0.92 for S."]}, "run_times": {"this_property": ["r²SCAN DFPT Γ-point phonons, permittivity and Born charges with their ground state (28 atoms, 24 k-points, further k-points of its own for the field's response): 14 min on 16 vCPUs (Intel Xeon).", "r²SCAN DFPT Γ-point phonons with their ground state (28 atoms, 108 k-points): 24 min on 16 vCPUs (Intel Xeon).", "Together these used 10 vCPU-hours."]}}